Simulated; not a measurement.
{"formula": "Fr2NaScI6", "space_group": "Fm-3m", "property": "effective masses", "method": {"name": "r²SCAN+rVV10 without spin–orbit coupling or phonons, as the bare bands' conductivity masses, averaged over each edge's carriers at 300 K", "program": "The DFT code and BoltzTraP2 26.3.1", "known_error": "In our tests against HSE06 with spin–orbit coupling, r²SCAN's mean masses were 8% off for the electrons of 12 semiconductors and 13% off for the holes of nine, which were mostly too light."}, "notes": ["The distance to the next band is the least at one k-point, among the states within 0.1 eV of the edge.", "Spin–orbit coupling on its heavy atoms can change the masses markedly.", "Spin–orbit coupling splits a degenerate valence top, and in our tests on nine cubic crystals made the holes' density-of-states mass 1.8 times lighter.", "The remaining notes are on the crystal's structure and ground state.", "Nearly all the compounds of Fr from which the hull is built are copies of like elements' compounds, so a missing competing phase is likelier than usual.", "The gap of a halide in r²SCAN+rVV10 is typically 25 to 35% too narrow, by our tests.", "With spin–orbit coupling a gap in r²SCAN+rVV10 is usually too narrow, so it needn't be nearer the real one than the gap without."], "values": {"electron_mass_mₑ": 2.5, "electron_density_of_states_mass_mₑ": 7.5, "effective_density_of_conduction_states_at_300_K_per_cm3": 5.2e+20, "conduction_bottom_at": "X", "distance_to_the_next_conduction_band_eV": 0.0, "hole_mass_mₑ": 1.2, "hole_density_of_states_mass_mₑ": 5.1, "effective_density_of_valence_states_at_300_K_per_cm3": 2.9e+20, "valence_top_at": "Γ", "distance_to_the_next_valence_band_eV": 0.0}, "structure": {"cell": {"a": 11.915}, "sites": [["Fr", "8c", 0.25, 0.25, 0.25], ["Na", "4a", 0, 0, 0], ["Sc", "4b", 0.5, 0.5, 0.5], ["I", "24e", 0.2588, 0, 0]], "relaxed_in": "r²SCAN+rVV10", "starting_structure": "a guess, made by putting other elements into another crystal's structure, with its cell estimated from like compounds, by learned potentials and a fit to DFT's volumes"}, "ground_state": {"method": "r²SCAN+rVV10", "program": "dft", "energy_above_hull_meV_per_atom": 9, "magnetic_order": "none"}, "notes_on_the_results": {"notes": ["Three bands meet at the valence top, to within 5 meV."]}, "run_times": {"this_property": ["r²SCAN+rVV10 single point with band energies, 3 runs (10 atoms, 3×3×3 k-mesh): from 13 s (bands at 2 k-points) to 51 s (bands at 31 k-points) on 4 vCPUs, summing to 80 s.", "r²SCAN+rVV10 single point with band energies, 4 runs (10 atoms, 3×3×3 k-mesh): from 17 s (bands at 61 k-points) to 35 s (bands at 141 k-points) on 16 vCPUs, summing to 1.8 min.", "BoltzTraP2, band interpolation and Boltzmann transport (10 atoms, 9 bands, 219 irreducible k-points): 6 s on 4 vCPUs (AMD EPYC).", "Together these used 34 vCPU-minutes."]}}